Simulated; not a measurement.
{"material": "I4₁/amd WB(001) on P6₃/mmc WS₂(0001)", "family": "metals on semiconductors and insulators", "design": {"substrate": "WS2", "film": "WB", "fit": 1}, "method": "One abrupt interface between two stoichiometric slabs in vacuum, at 0 K, with the film strained to the substrate. Indices are on the axes of each space group's standard setting. Each crystal was relaxed beforehand in r²SCAN+rVV10 in VASP. The learned potential PET-MAD ranked its faces and endings, and with D3 chose the arrangement, and but for magnetic metals and some other magnets set the film's thinning and inner displacements and each slab's far face, which DFT holds as they are. r²SCAN+rVV10 in our DFT code (PAW, 480 eV, dipole correction) relaxed up to 6 Å on each side of the interface, and the same atoms of each slab alone, for up to three pairs of endings. The values are those of the pair with the highest work of separation less the cost of its two cuts, which is the potential's less what the bare slabs gain in DFT. Band edges are those of the unstrained bulk crystals in HSE06, plus any spin–orbit shift from r²SCAN in VASP, lined up by the atoms' potentials in each slab's middle, and followed to the interface along any field there.", "check_against_measurements": {"summary": "The barriers were compared with published measurements on 249 pairs, whatever face was measured and with a pair's two barriers related by its measured gap, and were 0.45 eV off for electrons and 0.53 for holes (root mean square), with the largest misses on wide gaps. Their differences between two substrates under one metal beat predicting none, though for electrons only narrowly without the gaps of over 5 eV, but those between two metals on one substrate didn't: they were 0.44 eV off against 0.38, though 70% of those measured at 0.2 eV or more had the right sign. The works were compared with those of 62 pairs, mostly from liquid drops on ceramics or glass and then raised by 28% (the median by which the solid metals' calculated surface energies exceed their liquids' measured surface tensions), and were 0.76 J/m² too high on average, most of all on nitrides, SiC and diamond, and their differences were worse than predicting none (1.04 against 0.54 J/m²). The dipole is unchecked. Where two metals' barriers were calculated to differ by 0.65 eV or more, the measured difference was typically a third of that, so a ranking of metals is the calculation's, and may not hold in real contacts. The 25 electron barriers that were calculated at 0.6 eV or less, with 1.5 eV or more for holes, were 0.5 eV too low on average. About a fifth of the library was added after this comparison: most of its magnets, ordered alloys and semimetals, every crystal of over 24 atoms, and those with Pr, Nd or a noble gas. Eleven electron barriers with those metals, seven of them Cr's, were then 0.77 eV off, or 0.43 without Cr on BN, which was 2.2 eV too low. Three more were stopped unfinished.", "properties": {"electron barrier": {"bar": "missed, with an error in a change of substrate of 0.63 eV, against a bar of 0.40 and 1.31 for predicting no change", "least_change_taken_as_resolved": "0.65 eV"}, "hole barrier": {"bar": "missed, with an error in a change of substrate of 0.80 eV, against a bar of 0.40 and 1.71 for predicting no change", "least_change_taken_as_resolved": "0.8 eV"}}, "failed": {"a barrier's change between two metals on one substrate": "an error of 0.44 eV, against a bar of 0.40 and 0.38 for predicting no change", "work of separation": "an error in a change of 1.04 J/m², against a bar of 0.45 and 0.54 for predicting no change"}}, "known_limit": "Against measurements of liquid metals on crystals with a gap, this method's works of separation did worse than predicting no change. They are those of ideal, clean faces, and can be many times the measured ones, above all on diamond, SiC and nitrides.", "warnings": ["Nothing tests how far the two crystals would react in time, or whether this interface could be grown. Other faces, endings or oxygen contents can give very different values."], "substrate": {"formula": "WS2", "space_group": "P6_3/mmc", "lattice_lengths_A": [3.167, 3.167, 12.419], "face": "(0001)", "cells_in_the_ending": 1, "outer_planes_before_relaxing": "S, W at 1.6 Å", "on_the_relaxed_bare_face": "each element's outermost atom lies at a depth of 0.0 Å for S and 1.6 Å for W", "hse06_gap_eV": 1.5, "r2scan_rvv10_gap_without_spin_orbit_coupling_eV": 1.11, "spin_orbit_coupling_included": true, "bare_ionisation_energy_eV": 5.46, "bare_electron_affinity_eV": 3.95}, "film": {"formula": "WB", "space_group": "I4_1/amd", "lattice_lengths_A": [3.123, 3.123, 16.836], "face": "(001)", "cells_in_the_ending": 1, "outer_planes_before_relaxing": "B, W at 0.7 Å, W at 2.5 Å", "on_the_relaxed_bare_face": "each element's outermost atom lies at a depth of 0.0 Å for B and 0.4 Å for W", "note": "The lattice lengths are the unstrained crystal's, and the bare levels the strained film's.", "bare_work_function_eV": 4.62}, "fit": "7 cells of WB(001) on 8 of WS₂(0001), with [010] along [11-20], in 69.5 Å² and 180 atoms; the film is strained by +1.4% and +0.4% in the plane and −0.5% along its normal", "values": {"electron_barrier_eV": 0.38, "hole_barrier_eV": 1.12, "work_of_separation_J_per_m2": 0.65, "shortest_distance_across_A": 2.52, "interface_dipole_eV": 0.29}, "standard_errors": {}, "definitions": {"electron_barrier_eV": "The substrate's conduction edge less the Fermi level.", "hole_barrier_eV": "The Fermi level less the substrate's valence edge.", "work_of_separation_J_per_m2": "The energy to part the interface into two relaxed slabs, with the film still strained.", "shortest_distance_across_A": "The shortest distance between an atom of the substrate and one of the film.", "interface_dipole_eV": "How far joining raises the film's levels against the substrate's, from where a common vacuum level puts them."}, "search": ["the learned potential PET-MAD, with D3's dispersion, relaxed 32 placings, and has a work of separation of 0.62 J/m² for this one", "WS₂ ends, before relaxing and in one cell of its face, in S, W at 1.6 Å", "WB ends, before relaxing and in one cell of its face, in B, W at 0.7 Å, W at 2.5 Å"], "other_endings": [], "bonding": "shortest distance across 2.52 Å (W–S, the film's atom first); contacts within 1.17 times their covalent radii and 0.7 Å of both atoms' shortest: W–S 7.2 per nm² at 2.52–2.94 Å", "structure": {"cell_A": [[3.167, 0.0, 0.0], [0.0, 21.944, 0.0], [0.0, 0.0, 50.4]], "symbols": "S W S S W S S W S S W S S W S S W S S W S S W S S W S S W S S W S S W S S W S S W S S W S S W S S W S S W S S W S S W S S W S S W S S W S S W S S W S S W S S W S S W S S W S S W S S W S S W S B W W B B W W B B W W B B W W B B W W B B W W B B W W B B W W B B W W B B W W B B W W B B W W B B W W B B W W B B W W B B W W B B W W B B W W B B W W B B W W B B W W B", "substrate_atoms": 96, "positions_from_the_learned_potential_A": [[1.58, 0.91, 7.45], [3.17, 1.83, 9.01], [1.58, 0.91, 10.57], [-0.0, 1.83, 13.62], [1.58, 0.91, 15.18], [-0.0, 1.83, 16.75], [1.58, 0.91, 19.83], [-0.0, 1.83, 21.39], [1.58, 0.91, 22.96], [0.05, 1.84, 26.36], [1.65, 0.83, 27.87], [0.11, 1.68, 29.49], [0.0, 3.66, 7.45], [1.58, 4.57, 9.01], [0.0, 3.66, 10.57], [1.58, 4.57, 13.62], [3.17, 3.66, 15.18], [1.58, 4.57, 16.75], [3.17, 3.66, 19.83], [1.58, 4.57, 21.39], [3.17, 3.66, 22.96], [1.57, 4.51, 26.43], [3.14, 3.6, 28.0], [1.5, 4.57, 29.55], [1.58, 6.4, 7.45], [3.17, 7.31, 9.01], [1.58, 6.4, 10.57], [-0.0, 7.31, 13.62], [1.58, 6.4, 15.18], [-0.0, 7.31, 16.75], [1.58, 6.4, 19.83], [-0.0, 7.31, 21.39], [1.58, 6.4, 22.96], [0.05, 7.19, 26.32], [1.64, 6.39, 27.95], [0.1, 7.44, 29.45], [0.0, 9.14, 7.45], [1.58, 10.06, 9.01], [0.0, 9.14, 10.57], [1.58, 10.06, 13.62], [3.17, 9.14, 15.18], [1.58, 10.06, 16.75], [3.17, 9.14, 19.83], [1.58, 10.06, 21.39], [3.17, 9.14, 22.96], [1.6, 9.9, 26.07], [0.02, 9.14, 27.74], [1.57, 10.2, 29.2], [1.58, 11.89, 7.45], [3.17, 12.8, 9.01], [1.58, 11.89, 10.57], [-0.0, 12.8, 13.62], [1.58, 11.89, 15.18], [-0.0, 12.8, 16.75], [1.58, 11.89, 19.83], [-0.0, 12.8, 21.39], [1.58, 11.89, 22.96], [0.02, 12.69, 25.85], [1.6, 11.86, 27.48], [0.02, 12.86, 28.98], [0.0, 14.63, 7.45], [1.58, 15.54, 9.01], [0.0, 14.63, 10.57], [1.58, 15.54, 13.62], [3.17, 14.63, 15.18], [1.58, 15.54, 16.75], [3.17, 14.63, 19.83], [1.58, 15.54, 21.39], [3.17, 14.63, 22.96], [1.6, 15.53, 25.78], [0.02, 14.59, 27.34], [1.6, 15.47, 28.9], [1.58, 17.37, 7.45], [3.17, 18.29, 9.01], [1.58, 17.37, 10.57], [3.17, 18.29, 13.62], [1.58, 17.37, 15.18], [3.17, 18.29, 16.75], [1.58, 17.37, 19.83], [3.17, 18.29, 21.39], [1.58, 17.37, 22.96], [0.02, 18.34, 25.9], [1.61, 17.32, 27.41], [0.03, 18.1, 29.02], [0.0, 20.11, 7.45], [1.58, 21.03, 9.01], [0.0, 20.12, 10.57], [1.58, 21.03, 13.62], [3.17, 20.12, 15.18], [1.58, 21.03, 16.75], [3.17, 20.12, 19.83], [1.58, 21.03, 21.39], [3.17, 20.12, 22.96], [1.59, 21.09, 26.13], [3.16, 20.04, 27.63], [1.56, 20.81, 29.26], [2.37, 3.05, 42.95], [0.78, 4.61, 42.47], [2.37, 3.05, 40.66], [0.78, 4.62, 40.04], [2.36, 4.62, 38.95], [0.78, 6.18, 38.26], [2.37, 4.61, 36.5], [0.78, 3.05, 35.81], [0.78, 4.61, 34.73], [2.37, 6.18, 34.11], [0.87, 4.62, 32.2], [2.37, 6.18, 31.87], [2.37, 21.86, 42.95], [0.78, 1.48, 42.47], [2.37, 21.86, 40.66], [0.78, 1.48, 40.04], [2.36, 1.48, 38.95], [0.78, 3.05, 38.26], [2.37, 1.48, 36.51], [0.78, 21.87, 35.81], [0.78, 1.49, 34.74], [2.36, 3.05, 34.1], [0.69, 1.49, 32.19], [2.36, 3.05, 31.87], [2.37, 18.72, 42.95], [0.78, 20.29, 42.47], [2.37, 18.72, 40.66], [0.78, 20.29, 40.04], [2.36, 20.29, 38.95], [0.78, 21.86, 38.26], [2.37, 20.3, 36.5], [0.78, 18.73, 35.81], [0.78, 20.31, 34.72], [2.37, 21.88, 34.1], [0.83, 20.3, 32.24], [2.36, 21.86, 31.86], [2.37, 15.59, 42.95], [0.78, 17.15, 42.47], [2.37, 15.59, 40.66], [0.78, 17.16, 40.04], [2.36, 17.16, 38.95], [0.78, 18.72, 38.26], [2.37, 17.16, 36.5], [0.78, 15.59, 35.81], [0.78, 17.16, 34.72], [2.37, 18.74, 34.11], [0.76, 17.16, 32.27], [2.37, 18.73, 31.84], [2.37, 12.45, 42.95], [0.78, 14.02, 42.47], [2.37, 12.45, 40.66], [0.78, 14.02, 40.04], [2.36, 14.02, 38.95], [0.78, 15.59, 38.26], [2.37, 14.02, 36.5], [0.78, 12.45, 35.81], [0.78, 14.02, 34.72], [2.36, 15.59, 34.11], [0.78, 14.02, 32.27], [2.37, 15.59, 31.84], [2.37, 9.32, 42.95], [0.78, 10.88, 42.47], [2.37, 9.32, 40.66], [0.78, 10.89, 40.04], [2.36, 10.89, 38.95], [0.78, 12.45, 38.26], [2.37, 10.88, 36.5], [0.78, 9.31, 35.81], [0.78, 10.87, 34.72], [2.37, 12.44, 34.11], [0.82, 10.88, 32.25], [2.36, 12.45, 31.84], [2.37, 6.18, 42.95], [0.78, 7.75, 42.47], [2.37, 6.18, 40.66], [0.78, 7.75, 40.04], [2.36, 7.75, 38.95], [0.78, 9.32, 38.26], [2.37, 7.75, 36.51], [0.78, 6.18, 35.81], [0.78, 7.74, 34.73], [2.36, 9.3, 34.11], [0.7, 7.75, 32.2], [2.36, 9.32, 31.85]], "relaxed_positions_A": [[1.58, 0.91, 7.45], [3.17, 1.83, 9.01], [1.58, 0.91, 10.57], [0.0, 1.83, 13.62], [1.58, 0.91, 15.18], [0.0, 1.83, 16.75], [1.58, 0.91, 19.83], [0.0, 1.83, 21.39], [1.58, 0.91, 22.96], [0.04, 1.81, 26.52], [1.64, 0.8, 28.02], [0.12, 1.67, 29.62], [0.0, 3.66, 7.45], [1.58, 4.57, 9.01], [0.0, 3.66, 10.57], [1.58, 4.57, 13.62], [3.17, 3.66, 15.18], [1.58, 4.57, 16.75], [3.17, 3.66, 19.83], [1.58, 4.57, 21.39], [3.17, 3.66, 22.96], [1.52, 4.53, 26.57], [3.09, 3.6, 28.12], [1.44, 4.58, 29.67], [1.58, 6.4, 7.45], [3.17, 7.31, 9.01], [1.58, 6.4, 10.57], [0.0, 7.31, 13.62], [1.58, 6.4, 15.18], [0.0, 7.31, 16.75], [1.58, 6.4, 19.83], [0.0, 7.31, 21.39], [1.58, 6.4, 22.96], [0.05, 7.23, 26.46], [1.64, 6.41, 28.07], [0.13, 7.48, 29.58], [0.0, 9.14, 7.45], [1.58, 10.06, 9.01], [0.0, 9.14, 10.57], [1.58, 10.06, 13.62], [3.17, 9.14, 15.18], [1.58, 10.06, 16.75], [3.17, 9.14, 19.83], [1.58, 10.06, 21.39], [3.17, 9.14, 22.96], [1.55, 9.92, 26.19], [-0.03, 9.19, 27.86], [1.5, 10.28, 29.33], [1.58, 11.89, 7.45], [3.17, 12.8, 9.01], [1.58, 11.89, 10.57], [0.0, 12.8, 13.62], [1.58, 11.89, 15.18], [0.0, 12.8, 16.75], [1.58, 11.89, 19.83], [0.0, 12.8, 21.39], [1.58, 11.89, 22.96], [-0.01, 12.7, 25.9], [1.56, 11.9, 27.53], [-0.0, 12.9, 29.02], [0.0, 14.63, 7.45], [1.58, 15.54, 9.01], [0.0, 14.63, 10.57], [1.58, 15.54, 13.62], [3.17, 14.63, 15.18], [1.58, 15.54, 16.75], [3.17, 14.63, 19.83], [1.58, 15.54, 21.39], [3.17, 14.63, 22.96], [1.56, 15.54, 25.81], [-0.03, 14.6, 27.36], [1.55, 15.46, 28.93], [1.58, 17.37, 7.45], [3.17, 18.29, 9.01], [1.58, 17.37, 10.57], [3.17, 18.29, 13.62], [1.58, 17.37, 15.18], [3.17, 18.29, 16.75], [1.58, 17.37, 19.83], [3.17, 18.29, 21.39], [1.58, 17.37, 22.96], [-0.02, 18.36, 25.98], [1.57, 17.31, 27.45], [-0.0, 18.05, 29.09], [0.0, 20.11, 7.45], [1.58, 21.03, 9.01], [0.0, 20.12, 10.57], [1.58, 21.03, 13.62], [3.17, 20.12, 15.18], [1.58, 21.03, 16.75], [3.17, 20.12, 19.83], [1.58, 21.03, 21.39], [3.17, 20.12, 22.96], [1.52, 21.08, 26.28], [3.09, 20.01, 27.75], [1.47, 20.75, 29.43], [2.39, 3.05, 42.91], [0.8, 4.61, 42.42], [2.39, 3.05, 40.61], [0.8, 4.61, 39.99], [2.38, 4.61, 38.9], [0.8, 6.18, 38.22], [2.38, 4.61, 36.47], [0.8, 3.05, 35.77], [0.8, 4.61, 34.71], [2.38, 6.18, 34.07], [0.89, 4.62, 32.13], [2.38, 6.17, 31.86], [2.39, 21.86, 42.91], [0.8, 1.48, 42.42], [2.39, 21.86, 40.61], [0.8, 1.48, 39.99], [2.38, 1.48, 38.9], [0.8, 3.05, 38.22], [2.38, 1.48, 36.47], [0.8, 21.86, 35.76], [0.79, 1.48, 34.7], [2.38, 3.04, 34.07], [0.69, 1.51, 32.12], [2.38, 3.06, 31.87], [2.39, 18.72, 42.91], [0.8, 20.29, 42.42], [2.39, 18.72, 40.61], [0.8, 20.29, 39.99], [2.38, 20.29, 38.9], [0.8, 21.86, 38.22], [2.38, 20.29, 36.46], [0.8, 18.73, 35.76], [0.81, 20.3, 34.69], [2.39, 21.86, 34.05], [0.89, 20.32, 32.09], [2.39, 21.88, 31.84], [2.39, 15.59, 42.91], [0.8, 17.15, 42.42], [2.39, 15.59, 40.61], [0.8, 17.15, 39.99], [2.38, 17.15, 38.9], [0.8, 18.72, 38.22], [2.39, 17.16, 36.45], [0.8, 15.59, 35.77], [0.8, 17.17, 34.68], [2.39, 18.75, 34.05], [0.79, 17.17, 32.2], [2.4, 18.73, 31.82], [2.39, 12.45, 42.91], [0.8, 14.02, 42.42], [2.39, 12.45, 40.61], [0.8, 14.02, 39.99], [2.38, 14.02, 38.9], [0.8, 15.59, 38.22], [2.38, 14.02, 36.45], [0.8, 12.44, 35.76], [0.8, 14.01, 34.69], [2.39, 15.59, 34.06], [0.8, 14.02, 32.21], [2.41, 15.59, 31.82], [2.39, 9.32, 42.91], [0.8, 10.88, 42.42], [2.39, 9.32, 40.61], [0.8, 10.88, 39.99], [2.38, 10.88, 38.9], [0.8, 12.45, 38.22], [2.38, 10.88, 36.46], [0.8, 9.31, 35.76], [0.8, 10.87, 34.68], [2.38, 12.43, 34.05], [0.86, 10.86, 32.13], [2.38, 12.45, 31.82], [2.39, 6.18, 42.91], [0.8, 7.75, 42.42], [2.39, 6.18, 40.61], [0.8, 7.75, 39.99], [2.38, 7.75, 38.9], [0.8, 9.32, 38.22], [2.38, 7.75, 36.47], [0.8, 6.18, 35.77], [0.79, 7.74, 34.7], [2.39, 9.3, 34.05], [0.7, 7.73, 32.1], [2.38, 9.3, 31.84]], "largest_force_eV_per_A": 0.053}, "run_times": ["structure search with the learned potential PET-MAD and D3 (180 atoms): 258 s on 16 vCPUs (AMD EPYC).", "r²SCAN+rVV10 potentials and edges of a bulk crystal in our DFT code (6 atoms): 7 s on 16 vCPUs (AMD EPYC).", "HSE06 band edges of a bulk crystal in our DFT code (6 atoms): 10 s on 16 vCPUs (AMD EPYC).", "r²SCAN+rVV10 relaxation of a slab in our DFT code, 3 runs (84 to 180 atoms): 80 to 1,490 s each on 16 vCPUs (AMD EPYC, Intel Xeon).", "r²SCAN+rVV10 single point of a slab in our DFT code (180 atoms): 218 s on 60 vCPUs (AMD EPYC).", "r²SCAN+rVV10 single point of a slab in our DFT code, 2 runs (84 to 96 atoms): 59 to 253 s each on 16 vCPUs (AMD EPYC, Intel Xeon)."]}